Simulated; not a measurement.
{"material": "amorphous Ge₂₀Si₉S₇₁", "family": "chalcogenide glasses", "design": {"Ge": 20, "As": 0, "Sb": 0, "Si": 9, "Ga": 0, "chalcogens": {"S": 100}}, "nominal_atomic_percent": {"Ge": 20, "Si": 9, "S": 71.0}, "method": "One small cell of this glass, which a learned potential quenched from the melt. r²SCAN-D3 in the DFT code relaxed the atoms without spin, in a cell whose volume the potential had set, and HSE06 was run on the result. A gap lies between a cell's highest filled and lowest empty levels at Γ. The gap without tail states leaves about four orbitals per hundred atoms out of each band. The formation energy is from the elements' crystals, with no correction. The quench is many orders of magnitude faster than any real melt's, and the glass has no hydrogen or pores, so a deposited film may be denser or lighter. This composition may crystallise or unmix when it is really melted. In tests r²SCAN-D3 lowered the potential's resting cells by 20 to 75 meV/atom, so the potential's structures are approximate.", "check_against_measurements": "None of these values has been checked against measurements.", "atoms_in_the_cell": {"Ge": 16, "S": 58, "Si": 8}, "shows_crystalline_order": false, "formation_energy_ev_per_atom": -0.338, "r2scan_gap_ev": 1.431, "r2scan_gap_without_tail_states_ev": 2.243, "hse06_gap_ev": 1.992, "hse06_gap_without_tail_states_ev": 2.976, "relaxation": {"converged": true, "steps": 22, "energy_change_ev": -1.82, "largest_force_left_ev_per_angstrom": 0.05}, "structure_from_the_learned_potential": {"cubic_cell_side_angstrom": 13.743, "positions_angstrom": {"Ge": [[7.567, 8.458, 0.458], [0.457, 12.55, 3.124], [8.765, 0.517, 10.177], [0.788, 6.905, 6.867], [8.135, 10.887, 6.794], [4.877, 6.68, 12.85], [3.117, 1.98, 7.243], [10.33, 10.453, 12.706], [13.098, 9.677, 8.273], [9.526, 2.928, 12.914], [6.266, 11.854, 0.255], [9.866, 4.815, 6.71], [2.168, 6.241, 11.677], [9.66, 5.62, 0.324], [11.588, 6.621, 8.26], [2.83, 9.309, 7.916]], "S": [[8.852, 6.985, 3.089], [0.433, 13.402, 5.182], [8.934, 10.98, 8.865], [0.334, 10.328, 2.978], [8.696, 2.625, 10.868], [2.411, 13.442, 2.543], [9.772, 12.711, 11.579], [10.52, 2.943, 4.047], [5.034, 2.504, 11.809], [9.557, 11.741, 1.104], [4.077, 11.953, 13.577], [7.75, 4.884, 5.976], [12.515, 11.866, 8.208], [6.304, 5.744, 11.38], [3.657, 8.084, 11.673], [7.328, 2.253, 4.112], [11.444, 8.577, 9.306], [10.15, 0.493, 8.415], [10.956, 6.671, 6.106], [12.02, 10.131, 2.754], [9.188, 1.412, 3.859], [5.892, 8.91, 5.381], [8.103, 4.025, 0.517], [7.127, 0.155, 13.548], [0.906, 2.445, 7.163], [6.654, 13.643, 9.732], [4.888, 9.721, 8.689], [8.606, 8.901, 2.422], [7.274, 2.87, 6.042], [6.39, 11.467, 2.455], [10.091, 5.104, 8.925], [6.307, 12.127, 6.448], [3.538, 10.367, 1.042], [2.998, 10.753, 6.219], [3.622, 4.057, 6.552], [3.327, 5.218, 13.433], [3.532, 0.961, 9.182], [3.791, 0.529, 5.671], [8.97, 7.363, 12.85], [11.01, 2.994, 6.048], [13.553, 8.841, 6.252], [2.95, 7.22, 7.167], [11.117, 4.491, 12.822], [10.586, 6.289, 2.246], [12.513, 13.483, 2.005], [12.481, 11.188, 13.149], [1.749, 2.793, 3.812], [4.56, 10.562, 2.802], [7.759, 8.75, 6.273], [5.789, 7.275, 1.048], [9.906, 11.807, 5.838], [3.127, 4.956, 9.906], [13.671, 5.895, 8.651], [1.267, 9.597, 9.475], [10.437, 1.238, 0.299], [6.005, 3.414, 8.88], [7.071, 10.148, 12.792], [0.534, 5.497, 5.144]], "Si": [[11.719, 11.668, 1.292], [4.995, 4.271, 10.577], [9.179, 13.391, 13.501], [2.11, 0.737, 4.374], [5.434, 1.65, 9.896], [5.051, 10.442, 6.678], [10.412, 12.17, 7.885], [1.672, 3.798, 5.701]]}}, "structure_relaxed_by_dft": {"cubic_cell_side_angstrom": 13.743, "positions_angstrom": {"Ge": [[7.74, 8.318, 0.527], [0.836, 12.837, 2.446], [8.574, 0.45, 10.211], [0.627, 6.979, 7.212], [7.92, 10.846, 6.664], [4.839, 6.473, 13.008], [2.876, 1.99, 7.124], [10.509, 9.711, 12.348], [12.924, 9.855, 8.598], [9.803, 2.83, 12.857], [6.442, 11.657, 0.363], [9.528, 5.141, 6.994], [2.036, 6.068, 12.082], [10.174, 5.557, 0.121], [11.314, 6.779, 8.558], [2.615, 9.513, 8.25]], "S": [[9.449, 6.786, 2.883], [0.016, 0.255, 4.151], [8.682, 10.862, 8.773], [0.889, 10.644, 2.961], [8.522, 2.505, 11.069], [2.666, 0.301, 2.163], [9.673, 12.635, 11.398], [10.812, 3.338, 4.438], [4.766, 2.214, 11.826], [10.176, 11.439, 0.748], [4.351, 11.982, 13.423], [7.475, 5.121, 6.081], [12.195, 11.965, 8.465], [6.244, 5.476, 11.561], [3.584, 7.937, 11.994], [7.627, 2.756, 3.815], [11.329, 8.718, 9.711], [9.748, 0.487, 8.3], [10.604, 7.041, 6.457], [12.563, 10.515, 2.887], [9.477, 1.853, 3.968], [5.444, 8.892, 5.545], [8.595, 4.065, 0.547], [7.528, 13.632, 0.325], [0.676, 2.461, 6.901], [6.471, 13.549, 9.804], [4.699, 9.972, 8.902], [8.938, 8.714, 2.412], [7.024, 3.144, 5.732], [6.329, 10.848, 2.47], [9.758, 5.362, 9.239], [6.109, 12.104, 6.378], [3.772, 10.229, 0.656], [2.727, 10.77, 6.373], [3.476, 4.101, 6.652], [3.374, 5.094, 0.086], [3.403, 0.781, 8.908], [3.412, 0.675, 5.391], [9.265, 7.369, 12.792], [10.837, 3.389, 6.492], [13.339, 8.914, 6.622], [2.706, 7.341, 7.838], [11.425, 4.352, 12.477], [11.225, 6.312, 1.928], [13.51, 12.806, 0.464], [12.669, 9.545, 13.153], [1.732, 3.33, 3.631], [4.248, 10.673, 2.585], [7.387, 8.714, 6.234], [6.07, 7.063, 1.107], [9.77, 11.768, 5.807], [2.934, 4.79, 10.241], [13.334, 5.903, 8.853], [1.075, 10.071, 9.768], [10.753, 1.107, 0.163], [5.865, 3.336, 8.978], [7.339, 10.028, 12.86], [0.528, 5.811, 5.311]], "Si": [[12.347, 11.08, 0.82], [4.821, 4.115, 10.756], [9.502, 13.213, 13.419], [1.935, 1.233, 3.958], [5.199, 1.547, 9.873], [4.783, 10.494, 6.825], [10.13, 12.149, 7.888], [1.573, 3.985, 5.674]]}}, "run_times": ["a learned potential's quench at 0.5 K/ps in LAMMPS, 4 melts to a run, 4 runs (400 atoms): 6,517 to 7,037 s each on 4 vCPUs (AMD EPYC).", "a learned potential's quench of 6 small cells in LAMMPS (80 atoms): 290 s on 4 vCPUs (AMD EPYC).", "r²SCAN-D3 relaxation, 6 runs (79 to 82 atoms): 73 to 349 s each on 16 vCPUs (AMD EPYC, Intel Xeon).", "r²SCAN-D3 single point, 6 runs (79 to 82 atoms): 10 to 14 s each on 16 vCPUs (AMD EPYC).", "HSE06 single point (80 atoms): 345 s on 16 vCPUs (AMD EPYC).", "HSE06 single point, 5 runs (79 to 82 atoms): 28 to 53 s each on 16 vCPUs (AMD EPYC, Intel Xeon)."]}